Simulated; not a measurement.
{"formula": "BaIr2Ge2", "space_group": "P2_1/c", "property": "plasma frequency and Fermi velocity", "method": {"name": "r²SCAN", "program": "The DFT code and BoltzTraP2 26.3.1", "known_error": "In our tests on 28 metals, its plasma frequencies missed the measured ones by 13% in the median and were mostly too high, most of all in the magnets Fe and FeSn, at 1.7 and 2.6 times the measured."}, "notes": ["BoltzTraP2 interpolated the bands from 368 irreducible k-points. The sums over the Fermi surface are at 300 K, without spin–orbit coupling. The plasma frequency is Drude's, unscreened. All electrons are taken to have one mean free path λ, which isn't calculated. Correlations that make electrons heavier are left out."], "structure": {"cell": {"a": 8.206, "b": 6.735, "c": 7.96, "beta": 93.74}, "sites": [["Ba", "4e", 0.232, 0.1177, -0.0029], ["Ir", "4e", 0.1441, 0.6643, 0.168], ["Ir", "4e", 0.3751, 0.6035, 0.89], ["Ge", "4e", 0.0728, 0.5829, 0.8656], ["Ge", "4e", 0.4419, 0.6498, 0.1906]], "relaxed_in": "r²SCAN", "starting_structure": "a guess, made by putting other elements into another crystal's structure, and relaxing or resizing it with learned potentials"}, "values": {"plasma_frequency_eV": 2.28, "rms_fermi_velocity_1e5_m_per_s": 3.61, "resistivity_times_mean_free_path_1e-16_ohm_m2": 35.9, "lowest_plasma_frequency_eV": 1.56, "highest_plasma_frequency_eV": 3.01, "resistivity_times_mean_free_path_along_best_axis_1e-16_ohm_m2": 21.0, "resistivity_times_mean_free_path_along_worst_axis_1e-16_ohm_m2": 70.9}, "ground_state": {"method": "r²SCAN", "program": "dft", "energy_above_hull_meV_per_atom": 0, "magnetic_order": "none"}, "notes_on_the_results": {"notes": ["The plasma frequency is 3.01 eV along b, 2.03 at 12° from [10−1] and 1.56 at 14° from [101], with a root mean square of 2.28. On their own k-mesh, these sums have 0.34 states per eV and atom at the Fermi level.", "The resistivity times λ is 21.0 × 10⁻¹⁶ Ω m² along b, 45.7 at 7° from [10−1] and 70.9 at 9° from [101], with a harmonic mean of 35.9."]}, "run_times": {"this_property": ["r²SCAN single point with band energies, 5 runs (20 atoms, 120 k-points): from 44 s (bands at 56 k-points) to 2.4 min (bands at 320 k-points) on 16 vCPUs (Intel Xeon), summing to 6.8 min.", "BoltzTraP2, band interpolation and Boltzmann transport, 3 runs (20 atoms, 5 bands): from 3 s (56 irreducible k-points) to 4 s (368 irreducible k-points) on 4 vCPUs (AMD EPYC), summing to 10 s.", "Together these used 1.8 vCPU-hours."]}}